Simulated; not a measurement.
{"formula": "BeP2", "space_group": "P2_1/c", "property": "elastic stiffness", "method": {"name": "r²SCAN, from the stresses under strains of about 1% with the atoms relaxed, at 0 K", "program": "dft", "known_error": "In our tests of r²SCAN on semiconductors and insulators without moments, the bulk modulus was typically 6% from the measured one (167 crystals), and the shear modulus 4%, mostly too high (57)."}, "notes": ["The constants are the independent ones, in Voigt's notation, with x along a and y in the plane of a and b.", "The first three moduli are a polycrystal's, as Hill's means of Reuss's and Voigt's bounds, and they give the sound speeds and the Debye temperature. The hydrostatic bulk modulus is a single crystal's, in the limit of zero pressure. The minimum conductivity is Cahill's estimate of what vibrations alone would carry in the same solid fully disordered, at high temperature, and isn't the crystal's.", "An elastically stable crystal can still have unstable vibrations.", "The remaining notes are on the crystal's structure and ground state.", "The gap in r²SCAN is typically 20 to 30% too narrow, by our tests."], "structure": {"cell": {"a": 8.202, "b": 6.884, "c": 7.078, "beta": 102.45}, "sites": [["Be", "4e", 0.0906, 0.2495, 0.3974], ["Be", "4e", 0.3876, 0.5944, 0.2224], ["P", "4e", 0.057, 0.7464, 0.8894], ["P", "4e", 0.2367, 0.5129, 0.4303], ["P", "4e", 0.24, 0.5105, 0.9386], ["P", "4e", 0.3889, 0.5808, 0.7213]], "relaxed_in": "r²SCAN", "starting_structure": "a guess, made by putting other elements into another crystal's structure, and relaxing or resizing it with learned potentials"}, "values": {"bulk_modulus_GPa": 86.8, "shear_modulus_GPa": 67.9, "young_modulus_GPa": 162, "poisson_ratio": 0.19, "elastically_stable": true, "elastic_constants_GPa": {"C11": 164, "C12": 55.3, "C13": 39.8, "C22": 181, "C23": 24.7, "C33": 197, "C44": 55.6, "C55": 75.2, "C66": 73.5, "C15": -6.1, "C25": 7.1, "C35": -0.9, "C46": 4.4}, "density_g_per_cm3": 2.42, "hydrostatic_bulk_modulus_GPa": 86.8, "bulk_modulus_bounds_GPa": [86.8, 86.8], "shear_modulus_bounds_GPa": [66.8, 69.0], "universal_anisotropy_index": 0.16, "bulk_over_shear_modulus": 1.28, "young_moduli_along_x_y_z_GPa": [141, 161, 186], "linear_compressibilities_along_x_y_z_per_TPa": [3.89, 3.82, 3.82], "longitudinal_sound_speed_km_per_s": 8.57, "transverse_sound_speed_km_per_s": 5.3, "mean_sound_speed_km_per_s": 5.85, "debye_temperature_K": 687, "minimum_lattice_thermal_conductivity_W_per_m_K": 1.7}, "measured": ["Measured on BeP2 (phase not stated): density 2.49 g/cm³."], "ground_state": {"method": "r²SCAN", "program": "dft", "energy_above_hull_meV_per_atom": 0, "magnetic_order": "none"}, "run_times": {"this_property": ["r²SCAN relaxation in a fixed cell for the elastic constants, 9 runs (24 atoms, 48 k-points): from 10 s (3 steps) to 27 s (4 steps) on 16 vCPUs (AMD EPYC), summing to 2.2 min."]}}